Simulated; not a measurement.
{"property": "binding of a point defect to a dislocation", "host": "W", "host_structure": "bcc", "dislocation": "⟨100⟩ edge dislocation", "burgers_vector": "⟨100⟩, 3.15 Å long", "line": "⟨011⟩", "glide_plane": "{011}", "defect": "Ti in place of W", "series": ["Substitutes for W, and its vacancy, at the ⟨100⟩ edge dislocation in W, by defect", "Ti in place of W at the dislocations of W, by dislocation", "Substitutional Ti at the ⟨100⟩ edge dislocation in bcc elements, by host"], "definition": "The defect's energy in the perfect crystal less that at its best place found at the core, each over the same cell without it, so that a positive value means attraction. The defect is defined by the atoms added and removed, and may take any shape.", "cell": "A periodic cell of 588 atoms, 8.9 Å long along the line, has two straight dislocations of opposite sign. Each lies 20 Å from the nearest other, and the cell was strained to cancel its mean normal stresses across the line, which leaves shear stresses of up to 0.7 GPa. One dislocation takes the defect.", "method": "Plane-wave PAW DFT in our DFT code, at 0 K, with no vibrations or spin–orbit coupling. Every run has a cutoff of 330 eV (the middle of its fade, and below the program's default for many elements), with our DFT code's larger frozen core for W, and Gaussian smearing of 0.25 eV. PBEsol relaxed the structures, at its own lattice. The values in r²SCAN and RPBE are single points on those, scaled to each one's own volume. Each supercell's energy follows our DFT code's search for lower electronic states, magnetic ones included. The reference is a perfect supercell of 252 atoms with the same length along the line. Forces are under 0.02 eV/Å, with the atoms over 11 Å across the line from the defect held, on a 1×1×2 k-mesh that is shifted by a quarter step. Half-shifted meshes of 2×2×7 and 3×3×7 in the two cells, run from the same moments with no new search, change PBEsol's binding by +0.03 eV, which is added to each method's value. They also decide between places within 0.08 eV.", "search": "At the core the learned potential PET-MAD made 47 relaxations, from unlike sites and from random leaps. DFT relaxed 4 structures: the lowest of those and some sites picked for their strain or bonding. The perfect crystal was searched likewise, with 1 in DFT.", "known_errors": "This kind of calculation narrowly missed its check against measurements. r²SCAN gave 9 of 13 bindings within a factor of 1.5 (median error 18%), while H in Al, N in Fe, O in Ta and Ag in Al were 36 to 70% too weak. Differences between like cases had 13 of 16 signs right, but a median error of 53%, where 50% was allowed. That covers only the hosts Al, Fe, Ni, Cu, Ag, Ta and W. In a test with embedded-atom potentials, this cell bound a vacancy 3% more strongly in W and 0% more strongly in Fe than a cell over twice as wide. In 5 DFT repeats, a line at least half as long again changed the binding by 0.015 eV (3%) on average. In 11 random cases, a search twice as wide and from another seed changed none by over 0.03 eV (3%). On nine bindings in Al, Cu, Mo and W, eight of them in smaller cells, r²SCAN in VASP differed by 0.012 eV (2%) on average, and by at most 0.035 eV (9%). On 27 in Al, Nb and Ta it differed by 0.029 eV (4%) on average, and most for Fe, whose moments differed too: by 0.12 eV (14%) in Ta, and by 0.23 eV in Nb, where our DFT code found no binding. In 58 tests of r²SCAN, PBEsol and RPBE on small cells, these settings gave forces within 0.5% of those at 600 eV with the default cores.", "binding_energy_eV": {"PBEsol": 0.22, "r²SCAN": 0.28, "RPBE": 0.25}, "agreement": "All find attraction. They span 0.06 eV, or 24% of their mean size.", "by_place": {"about": "PBEsol's binding at each unlike place that it relaxed, on the relaxations' mesh, plus the finer meshes' change of the best place's binding. So the other rows can be 0.1 eV off.", "columns": ["x from the core's middle (Å)", "y", "the clean site's volume (% over the crystal's)", "nearest atoms", "binding (eV)"], "rows": [[1.3, 1.0, 24.5, "8 W at 2.53–3.14 Å", 0.22], [16.0, -0.6, -0.1, "14 W at 2.72–3.16 Å", -0.03, "between the dislocations"], [-2.8, 3.4, 7.5, "12 W at 2.54–3.08 Å", -0.05], [0.8, -1.4, -5.7, "11 W at 2.55–3.09 Å", -0.1]]}, "structures_in_PBEsol": {"about": "Of the main states. Atoms are given in Å from the guest, with z along the line, and at the core y normal to {011}. The crystal's nearest neighbours are 2.73 Å apart. A Löwdin charge depends on its basis, and suits only a comparison of the two places.", "clean_core": {"atoms_unlike_the_crystal's_by_common_neighbour_analysis_in_4.46_ang_of_line": {"other": 10}}, "at_the_core": {"ang_from_the_core's_middle": 1.7, "side": "away from the extra half-plane (stretched)", "clean_site's_Voronoi_volume_percent_over_the_crystal's": 24.5, "nearest_atoms": "8 W at 2.53–3.14 Å", "ang_off_its_site": 0.17, "host_atoms_that_moved_over_0.3_bonds": 0, "Lowdin_charge_e": 0.37, "moment_added_to_the_cell_muB": 0.0, "atoms": ["Ti 0.00 0.00 0.00", "W -0.54 -2.47 0.00", "W 1.41 2.23 0.00", "W 1.85 0.13 2.25", "W 1.85 0.13 -2.25", "W -2.14 2.16 0.00", "W -0.40 2.11 2.21", "W -0.40 2.11 -2.22", "W 2.31 -2.13 0.00", "W 0.86 -2.24 2.23", "W 0.86 -2.24 -2.23", "W 3.44 0.21 0.00", "W -2.76 0.23 2.25", "W -2.76 0.23 -2.25", "W -1.90 -2.24 2.22", "W -1.90 -2.24 -2.23", "W -3.30 -2.07 0.00"]}, "in_the_perfect_crystal": {"nearest_atoms": "14 W at 2.73–3.15 Å", "ang_off_its_site": 0.0, "host_atoms_that_moved_over_0.3_bonds": 0, "Lowdin_charge_e": 0.3, "moment_added_to_the_cell_muB": 0.0, "atoms": ["Ti 0.00 0.00 0.00", "W 1.58 2.23 0.00", "W -1.58 -2.23 0.00", "W -1.58 2.23 0.00", "W 1.58 -2.23 0.00", "W 1.58 0.00 2.24", "W -1.58 0.00 -2.24", "W 1.58 0.00 -2.24", "W -1.58 0.00 2.24", "W 0.00 2.22 -2.23", "W 0.00 2.22 2.23", "W 0.00 -2.23 2.22", "W 3.15 0.00 0.00", "W 0.00 -2.23 -2.23", "W -3.15 0.00 0.00"]}}, "run_times": ["PBEsol relaxation of the host alone in the dipole's cell, with a search for lower electronic states, in our DFT code (588 atoms): 131 s on one H200.", "a search of a defect's sites and shapes, with the learned potential PET-MAD, 2 runs (252 to 588 atoms): 76 to 174 s each on 16 vCPUs (AMD EPYC).", "PBEsol relaxation of the defect in the dipole's cell, with a search for lower electronic states, in our DFT code, 4 runs (588 atoms): 118 to 143 s each on one H100.", "PBEsol single point of the host alone in the dipole's cell, on a finer mesh, in our DFT code (588 atoms): 66 s on one H200.", "PBEsol single point of the defect in the dipole's cell, on a finer mesh, in our DFT code (588 atoms): 70 s on one H100.", "r²SCAN single point of the defect in the dipole's cell, with a search for lower electronic states, in our DFT code (588 atoms): 203 s on one H100.", "r²SCAN single point of the host alone in the dipole's cell, with a search for lower electronic states, in our DFT code (588 atoms): 182 s on one H200.", "RPBE single point of the defect in the dipole's cell, with a search for lower electronic states, in our DFT code (588 atoms): 115 s on one H100.", "RPBE single point of the host alone in the dipole's cell, with a search for lower electronic states, in our DFT code (588 atoms): 100 s on one H200.", "PBEsol relaxation of the host alone in the perfect supercell, with a search for lower electronic states, in our DFT code (252 atoms): 553 s on 16 vCPUs (AMD EPYC).", "PBEsol relaxation of the defect in the perfect supercell, with a search for lower electronic states, in our DFT code (252 atoms): 28 s on one H100.", "PBEsol single point of the host alone in the perfect supercell, on a finer mesh, in our DFT code (252 atoms): 38 s on one H200.", "PBEsol single point of the defect in the perfect supercell, on a finer mesh, in our DFT code (252 atoms): 29 s on one H100.", "r²SCAN single point of the defect in the perfect supercell, with a search for lower electronic states, in our DFT code (252 atoms): 37 s on one H100.", "r²SCAN single point of the host alone in the perfect supercell, with a search for lower electronic states, in our DFT code (252 atoms): 1,137 s on 16 vCPUs (AMD EPYC).", "RPBE single point of the defect in the perfect supercell, with a search for lower electronic states, in our DFT code (252 atoms): 25 s on one H100.", "RPBE single point of the host alone in the perfect supercell, with a search for lower electronic states, in our DFT code (252 atoms): 642 s on 16 vCPUs (AMD EPYC)."]}